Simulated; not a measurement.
{"property": "ideal shear strength", "host": "HfC", "host_structure": "rock-salt", "load": "shear on (0 0 1) along [1 1 0]", "series": ["Ideal strengths of rock-salt HfC", "The ideal strength of rock-salt crystals in shear on (0 0 1) along [1 1 0]"], "definition": "The crystal's (0 0 1) planes, whose normal is z, are sheared evenly towards [1 1 0], which is x, with its atoms and the other five stresses relaxed. The ideal strength is the first peak of the true stress against the engineering strain, along a path that keeps the cell's periodicity and the symmetry that the load leaves. It is an upper bound for a crystal with no defects, and real ones usually fail far below it.", "method": "r²SCAN, PBEsol and RPBE each relaxed the crystal and followed its own path, in VASP 6.6.1 (a patched build), in a cell of 2 atoms with 5,832 k-points and Methfessel–Paxton smearing of 0.2 eV. All values are from plane waves to 600 eV and the PAW datasets Hf_sv_GW and C_GW_new. Stresses were corrected for the basis's Pulay stress. An optimiser of ours relaxed whatever the load's symmetry leaves free, until what was left should change the stress by about 1% or 0.02 GPa, though a point, even the peak, can be some 6% high where the crystal is about to give way. The highest point was then nudged, within that symmetry, and relaxed again more tightly. A fall of under 2% or 0.12 GPa isn't counted as a peak. The peak is the highest calculated point, so its strain can be off by half a step, and its stress can be about 2% low. The runs had no spin, and at the highest stress a start from parallel moments found no lower state. r²SCAN's path was tested near its highest stress, and further back if it was unstable there. The test took the phonons by finite displacements (Phonopy), at the 16 wavevectors of a supercell of 32 atoms with 192 k-points, and long waves in every direction from the elastic constants under that stress. It misses instabilities at other wavevectors, and any that has healed by that strain. Wavevectors are in the conventional cell's reciprocal vectors. There is no spin–orbit coupling, zero-point motion or temperature.", "known_errors": "On the cases calculated so far, the main method missed its check against published measurements, most of them taken from abstracts or at second hand: a crystal's lowest limit in shear differed from the stress at an indenter's first pop-in by 38% (1.9 GPa) at the median of 22 crystals, and was the higher in 12, and the order was right in 83% of the pairs whose measurements differ by over 30%. In a sample of cases, a finer k-mesh with less smearing moved most peaks by under 1%, but several metals' by up to 7%. Where a curve pauses, the mesh can also decide whether that pause counts as the first peak, and so change the value severalfold. Single points in a second code, our DFT code, on the same structures gave most peak stresses within 2%, and all over 1 GPa within 6%. A metal's first slope is less certain than its peak. ", "peak_stress_GPa": {"r2SCAN": 32.5, "PBEsol": 30.7, "RPBE": 28.9}, "agreement": "The methods span 3.6 GPa, or 12% of their mean size.", "strain_at_the_peak_percent": {"r2SCAN": 24.5, "PBEsol": 28.0, "RPBE": 24.5}, "how_the_path_ends": {"r2SCAN, PBEsol and RPBE": "The stress passes through a smooth peak."}, "earlier_instability": "In r²SCAN no tested phonon or long wave is clearly unstable at a strain of 24.5%, where the stress is 100% of its highest.", "peak_stress_over_modulus_under_this_load_r2SCAN": 0.173, "unstrained_crystal": {"space_group": "Fm-3m (225)", "conventional_cell_to_which_the_indices_refer": {"r2SCAN": {"a_ang": 4.641}, "PBEsol": {"a_ang": 4.613}, "RPBE": {"a_ang": 4.681}}, "modulus_under_this_load_from_the_elastic_constants_r2SCAN_GPa": 188, "the_same_from_a_parabola_through_the_path's_first_three_points_r2SCAN_GPa": 188, "structure_r2SCAN": {"cell_ang": [[1.641, 1.641, 2.32], [1.641, -1.641, 2.32], [3.282, 0.0, 0.0]], "atoms_ang": ["Hf 0.000 0.000 0.000", "C 3.282 0.000 2.320"]}}, "path_r2SCAN": {"columns": ["strain_percent", "stress_GPa", "energy_meV_per_atom", "volume_change_percent", "strain_along_z_percent", "the_Hf–C_bond_that_stretches_most_ang"], "rows": ["0.0 | 0.0 | 0.0 | 0.0 | 0.0 | 2.32", "1.4 | 2.63 | 1.4 | 0.0 | 0.0 | 2.321", "3.5 | 6.55 | 8.9 | 0.0 | 0.0 | 2.322", "7.0 | 12.9 | 35.7 | 0.0 | 0.1 | 2.329", "10.5 | 18.8 | 79.4 | 0.0 | 0.3 | 2.34", "14.0 | 24.0 | 138.9 | -0.1 | 0.6 | 2.356", "17.5 | 28.3 | 212.2 | 0.0 | 1.0 | 2.378", "21.0 | 31.1 | 296.5 | 0.0 | 1.6 | 2.407", "24.5 | 32.5 | 386.7 | 0.3 | 2.5 | 2.445", "28.0 | 32.3 | 478.2 | 0.7 | 3.6 | 2.49", "31.5 | 30.9 | 566.2 | 1.3 | 4.8 | 2.539"]}, "tests_of_stability_r2SCAN": {"columns": ["strain_percent", "lowest_phonon", "stiffness_of_the_softest_long_wave_GPa"], "rows": ["24.5 | 1.50 THz at q = (0, 0, 1) | 11.6"]}, "path_PBEsol_strain_percent_and_stress_GPa": "0.0 0.0; 1.4 2.4; 3.5 6.01; 7.0 11.9; 10.5 17.3; 14.0 22.2; 17.5 26.2; 21.0 29.0; 24.5 30.5; 28.0 30.7; 31.5 29.8", "path_RPBE_strain_percent_and_stress_GPa": "0.0 0.0; 1.4 2.35; 3.5 5.87; 7.0 11.5; 10.5 16.8; 14.0 21.4; 17.5 25.2; 21.0 27.7; 24.5 28.9; 28.0 28.7; 31.5 27.5", "at_the_highest_stress_r2SCAN": {"space_group": "C2/m (12)", "stresses_xx_yy_zz_yz_xz_xy_GPa_tension_positive": [0.0, 0.0, 0.04, 0.0, 32.5, 0.0], "bonds_in_the_cell_with_their_lengths_unstrained_and_here_ang": ["2 Hf–C: 2.32 to 2.45", "4 Hf–C: 2.32 to 2.30"], "structure": {"cell_ang": [[2.148, 1.668, 2.378], [2.148, -1.668, 2.378], [3.16, 0.0, 0.0]], "atoms_ang": ["Hf 0.000 0.000 0.000", "C 3.728 0.000 2.378"]}}, "run_times": ["r²SCAN relaxation of the crystal, in VASP (2 atoms): 259 s on 16 vCPUs (AMD EPYC).", "r²SCAN relaxations along the path, in VASP (2 atoms): 1,427 s on 16 vCPUs (AMD EPYC).", "r²SCAN single point at the peak, and a trial of moments, in VASP (2 atoms): 294 s on 16 vCPUs (AMD EPYC).", "r²SCAN phonons and stiffness of the unstrained crystal, in VASP (32 atoms): 1,386 s on 32 vCPUs (AMD EPYC).", "r²SCAN phonons and stiffness of the strained crystal, in VASP (32 atoms): 2,921 s on 32 vCPUs (AMD EPYC).", "PBEsol relaxation of the crystal, in VASP (2 atoms): 28 s on 16 vCPUs (Intel Xeon).", "PBEsol relaxations along the path, in VASP (2 atoms): 638 s on 16 vCPUs (Intel Xeon).", "RPBE relaxation of the crystal, in VASP (2 atoms): 29 s on 16 vCPUs (AMD EPYC).", "RPBE relaxations along the path, in VASP (2 atoms): 556 s on 16 vCPUs (Intel Xeon)."]}